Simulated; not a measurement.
{"material": "P-3m1 CaZn₂P₂(0001) on P6₃/mmc MoTe₂(0001)", "family": "junctions of semiconductors and insulators", "design": {"substrate": "MoTe2", "film": "CaZn2P2", "fit": 1}, "method": "One abrupt interface between two stoichiometric slabs in vacuum, at 0 K, with the film strained to the substrate. Indices are on the axes of each space group's standard setting. Each crystal was relaxed beforehand in r²SCAN+rVV10 in VASP. The learned potential PET-MAD ranked its faces and endings, and with D3 chose the arrangement, and but for magnetic metals and some other magnets set the film's thinning and inner displacements and each slab's far face, which DFT holds as they are. r²SCAN+rVV10 in our DFT code (PAW, 480 eV, dipole correction) relaxed up to 6 Å on each side of the interface, and the same atoms of each slab alone, for up to three pairs of endings. The values are those of the pair with the highest work of separation less the cost of its two cuts, which is the potential's less what the bare slabs gain in DFT. Band edges are those of the unstrained bulk crystals in HSE06, plus any spin–orbit shift from r²SCAN in VASP, lined up by the atoms' potentials in each slab's middle, and followed to the interface along any field there.", "check_against_measurements": {"summary": "The valence offsets were compared with published measurements on 103 pairs, whatever face was measured, and the conduction offsets on 40, many of them derived from measured gaps. They were 0.91 and 0.93 eV off (root mean square). Half of the valence offsets were within 0.38 eV, but 19 missed by over 1 eV, and the worst by 3.9 eV. Sorted afterwards, those with a face that is said to be made neutral by a partly filled plane, or with a warning of a field, did no better than predicting no change, and those with a gap of over 6 eV were about 1.2 eV off. The work and the dipole are unchecked. About a fifth of the library was added after this comparison: most of its magnets, ordered alloys and semimetals, every crystal of over 24 atoms, and those with Pr, Nd or a noble gas.", "properties": {"valence offset": {"bar": "missed, with a mean error in a change of 0.92 eV, against a bar of 0.35 and 1.76 for predicting no change", "least_change_taken_as_resolved": "0.95 eV"}, "conduction offset": {"bar": "missed, with a mean error in a change of 0.70 eV, against a bar of 0.35 and 1.42 for predicting no change", "least_change_taken_as_resolved": "0.95 eV"}}}, "warnings": ["Nothing tests how far the two crystals would react in time, or whether this interface could be grown. Other faces, endings or oxygen contents can give very different values."], "substrate": {"formula": "MoTe2", "space_group": "P6_3/mmc", "lattice_lengths_A": [3.546, 3.546, 14.239], "face": "(0001)", "cells_in_the_ending": 1, "outer_planes_before_relaxing": "Te, Mo at 1.8 Å", "on_the_relaxed_bare_face": "each element's outermost atom lies at a depth of 0.0 Å for Te and 1.8 Å for Mo", "hse06_gap_eV": 1.21, "r2scan_rvv10_gap_without_spin_orbit_coupling_eV": 0.9, "spin_orbit_coupling_included": true, "bare_ionisation_energy_eV": 5.14, "bare_electron_affinity_eV": 3.93}, "film": {"formula": "CaZn2P2", "space_group": "P-3m1", "lattice_lengths_A": [4.004, 4.004, 6.79], "face": "(0001)", "cells_in_the_ending": 1, "outer_planes_before_relaxing": "Zn, P at 0.7 Å, Ca at 2.5 Å", "on_the_relaxed_bare_face": "each element's outermost atom lies at a depth of 0.0 Å for Zn, 0.3 Å for P and 2.2 Å for Ca", "note": "The lattice lengths are the unstrained crystal's, and the bare levels the strained film's.", "hse06_gap_eV": 1.5, "r2scan_rvv10_gap_without_spin_orbit_coupling_eV": 1.08, "spin_orbit_coupling_included": true, "bare_ionisation_energy_eV": 4.97, "bare_electron_affinity_eV": 3.47}, "fit": "3 cells of CaZn₂P₂(0001) on 4 of MoTe₂(0001), with [01-10] along [11-20], in 43.6 Å² and 108 atoms; the film is strained by +2.3% and +2.3% in the plane and −1.1% along its normal", "values": {"valence_offset_eV": 0.53, "conduction_offset_eV": 0.82, "work_of_separation_J_per_m2": 0.37, "shortest_distance_across_A": 3.25, "interface_dipole_eV": 0.36, "alignment": "staggered (type II), with the lower conduction edge in MoTe₂ and the higher valence edge in CaZn₂P₂"}, "standard_errors": {}, "definitions": {"valence_offset_eV": "The film's valence edge less the substrate's.", "conduction_offset_eV": "The film's conduction edge less the substrate's.", "work_of_separation_J_per_m2": "The energy to part the interface into two relaxed slabs, with the film still strained.", "shortest_distance_across_A": "The shortest distance between an atom of the substrate and one of the film.", "interface_dipole_eV": "How far joining raises the film's levels against the substrate's, from where a common vacuum level puts them."}, "search": ["the learned potential PET-MAD, with D3's dispersion, relaxed 32 placings, and has a work of separation of 0.53 J/m² for this one", "MoTe₂ ends, before relaxing and in one cell of its face, in Te, Mo at 1.8 Å", "CaZn₂P₂ ends, before relaxing and in one cell of its face, in Zn, P at 0.7 Å, Ca at 2.5 Å"], "other_endings": [], "bonding": "shortest distance across 3.25 Å (Zn–Te, the film's atom first); contacts within 1.17 times their covalent radii and 0.7 Å of both atoms' shortest: none", "structure": {"cell_A": [[7.092, 0.0, 0.0], [-3.546, 6.142, 0.0], [0.0, 0.0, 67.2]], "symbols": "Te Mo Te Te Mo Te Te Mo Te Te Mo Te Te Mo Te Te Mo Te Te Mo Te Te Mo Te Te Mo Te Te Mo Te Te Mo Te Te Mo Te Te Mo Te Te Mo Te Te Mo Te Te Mo Te Zn P Ca P Zn Zn P Ca P Zn Zn P Ca P Zn Zn P Ca P Zn Zn P Ca P Zn Zn P Ca P Zn Zn P Ca P Zn Zn P Ca P Zn Zn P Ca P Zn Zn P Ca P Zn Zn P Ca P Zn Zn P Ca P Zn", "substrate_atoms": 48, "positions_from_the_learned_potential_A": [[1.77, 1.02, 7.37], [-0.01, 2.05, 9.16], [1.77, 1.02, 10.95], [0.0, 2.05, 14.43], [1.77, 1.02, 16.23], [0.0, 2.05, 18.02], [1.77, 1.02, 21.55], [0.0, 2.05, 23.35], [1.77, 1.02, 25.14], [-0.0, 2.05, 28.61], [1.77, 1.04, 30.41], [-0.02, 2.06, 32.21], [-0.0, 4.09, 7.37], [-1.78, 5.12, 9.16], [-0.01, 4.09, 10.95], [-1.77, 5.12, 14.43], [0.0, 4.09, 16.23], [-1.77, 5.12, 18.02], [0.0, 4.09, 21.55], [-1.77, 5.12, 23.35], [0.0, 4.09, 25.14], [-1.76, 5.13, 28.62], [0.02, 4.1, 30.41], [-1.76, 5.13, 32.17], [5.31, 1.02, 7.37], [3.54, 2.05, 9.16], [5.31, 1.02, 10.95], [3.55, 2.05, 14.43], [5.32, 1.02, 16.23], [3.55, 2.05, 18.02], [5.32, 1.02, 21.55], [3.55, 2.05, 23.35], [5.32, 1.02, 25.14], [3.55, 2.05, 28.61], [5.32, 1.02, 30.42], [3.55, 2.04, 32.21], [3.54, 4.09, 7.37], [1.77, 5.12, 9.16], [3.54, 4.09, 10.95], [1.77, 5.12, 14.43], [3.55, 4.09, 16.23], [1.77, 5.12, 18.02], [3.55, 4.09, 21.55], [1.77, 5.12, 23.35], [3.55, 4.09, 25.14], [1.79, 5.12, 28.61], [3.55, 4.09, 30.4], [1.8, 5.11, 32.22], [5.07, 0.79, 59.83], [2.71, 4.88, 59.51], [0.35, 0.79, 57.61], [5.07, 0.79, 55.87], [2.71, 4.88, 55.19], [5.07, 0.79, 53.38], [2.71, 4.88, 52.7], [0.35, 0.79, 50.93], [5.07, 0.79, 49.16], [2.71, 4.88, 48.48], [5.07, 0.79, 46.66], [2.71, 4.88, 45.98], [0.35, 0.79, 44.22], [5.07, 0.79, 42.45], [2.71, 4.88, 41.77], [5.07, 0.79, 39.95], [2.71, 4.88, 39.29], [0.34, 0.78, 37.51], [5.07, 0.79, 35.72], [2.69, 4.89, 35.22], [1.52, 2.83, 59.83], [2.71, 0.79, 59.51], [3.89, 2.84, 57.61], [1.53, 2.83, 55.87], [2.71, 0.79, 55.19], [1.53, 2.84, 53.38], [2.71, 0.79, 52.7], [3.89, 2.84, 50.93], [1.53, 2.83, 49.16], [2.71, 0.79, 48.48], [1.53, 2.84, 46.66], [2.71, 0.79, 45.98], [3.89, 2.84, 44.22], [1.53, 2.83, 42.45], [2.71, 0.79, 41.77], [1.53, 2.84, 39.95], [2.71, 0.79, 39.28], [3.89, 2.85, 37.52], [1.53, 2.84, 35.71], [2.72, 0.8, 35.28], [-2.02, 4.88, 59.83], [-0.84, 2.83, 59.51], [0.35, 4.88, 57.61], [-2.02, 4.88, 55.87], [-0.84, 2.83, 55.19], [-2.02, 4.88, 53.38], [-0.84, 2.84, 52.7], [0.35, 4.88, 50.93], [-2.02, 4.88, 49.16], [-0.84, 2.83, 48.48], [-2.02, 4.88, 46.66], [-0.84, 2.84, 45.98], [0.35, 4.88, 44.22], [-2.02, 4.88, 42.45], [-0.84, 2.83, 41.77], [-2.02, 4.88, 39.95], [-0.84, 2.83, 39.29], [0.34, 4.88, 37.51], [-2.03, 4.88, 35.72], [-0.83, 2.82, 35.24]], "relaxed_positions_A": [[1.77, 1.02, 7.37], [-0.01, 2.05, 9.16], [1.77, 1.02, 10.95], [0.0, 2.05, 14.43], [1.77, 1.02, 16.23], [0.0, 2.05, 18.02], [1.77, 1.02, 21.55], [0.0, 2.05, 23.35], [1.77, 1.02, 25.14], [0.01, 2.06, 28.59], [1.79, 1.05, 30.38], [-0.0, 2.06, 32.19], [-0.0, 4.09, 7.37], [-1.78, 5.12, 9.16], [-0.01, 4.09, 10.95], [-1.77, 5.12, 14.43], [0.0, 4.09, 16.23], [-1.77, 5.12, 18.02], [0.0, 4.09, 21.55], [-1.77, 5.12, 23.35], [0.0, 4.09, 25.14], [-1.74, 5.13, 28.59], [0.03, 4.1, 30.39], [-1.74, 5.14, 32.15], [5.31, 1.02, 7.37], [3.54, 2.05, 9.16], [5.31, 1.02, 10.95], [3.55, 2.05, 14.43], [5.32, 1.02, 16.23], [3.55, 2.05, 18.02], [5.32, 1.02, 21.55], [3.55, 2.05, 23.35], [5.32, 1.02, 25.14], [3.57, 2.05, 28.59], [5.33, 1.03, 30.39], [3.56, 2.06, 32.19], [3.54, 4.09, 7.37], [1.77, 5.12, 9.16], [3.54, 4.09, 10.95], [1.77, 5.12, 14.43], [3.55, 4.09, 16.23], [1.77, 5.12, 18.02], [3.55, 4.09, 21.55], [1.77, 5.12, 23.35], [3.55, 4.09, 25.14], [1.8, 5.12, 28.59], [3.58, 4.1, 30.38], [1.82, 5.12, 32.19], [5.06, 0.78, 59.91], [2.7, 4.87, 59.59], [0.34, 0.78, 57.7], [5.07, 0.78, 55.95], [2.7, 4.87, 55.27], [5.06, 0.78, 53.46], [2.7, 4.88, 52.78], [0.34, 0.78, 51.01], [5.07, 0.78, 49.24], [2.7, 4.87, 48.56], [5.06, 0.78, 46.75], [2.7, 4.88, 46.07], [0.34, 0.78, 44.3], [5.07, 0.78, 42.53], [2.7, 4.87, 41.85], [5.06, 0.78, 40.04], [2.7, 4.88, 39.36], [0.33, 0.78, 37.6], [5.06, 0.78, 35.75], [2.68, 4.88, 35.3], [1.52, 2.83, 59.91], [2.7, 0.78, 59.59], [3.89, 2.83, 57.7], [1.52, 2.83, 55.95], [2.7, 0.78, 55.27], [1.52, 2.83, 53.46], [2.7, 0.78, 52.78], [3.88, 2.83, 51.01], [1.52, 2.83, 49.24], [2.7, 0.78, 48.56], [1.52, 2.83, 46.75], [2.7, 0.78, 46.07], [3.88, 2.83, 44.3], [1.52, 2.83, 42.53], [2.7, 0.78, 41.85], [1.52, 2.83, 40.04], [2.7, 0.78, 39.35], [3.88, 2.83, 37.6], [1.52, 2.83, 35.75], [2.7, 0.78, 35.37], [-2.03, 4.87, 59.91], [-0.85, 2.82, 59.59], [0.34, 4.88, 57.7], [-2.02, 4.87, 55.95], [-0.84, 2.82, 55.27], [-2.03, 4.87, 53.46], [-0.84, 2.83, 52.78], [0.34, 4.87, 51.01], [-2.03, 4.87, 49.24], [-0.84, 2.82, 48.56], [-2.03, 4.87, 46.75], [-0.84, 2.83, 46.07], [0.34, 4.87, 44.3], [-2.03, 4.87, 42.53], [-0.84, 2.82, 41.85], [-2.03, 4.87, 40.04], [-0.84, 2.83, 39.36], [0.34, 4.87, 37.59], [-2.04, 4.87, 35.75], [-0.84, 2.82, 35.33]], "largest_force_eV_per_A": 0.025}, "run_times": ["structure search with the learned potential PET-MAD and D3 (108 atoms): 98 s on 16 vCPUs (Intel Xeon).", "r²SCAN+rVV10 potentials and edges of a bulk crystal in our DFT code, 2 runs (5 to 6 atoms): 4 to 6 s each on 16 vCPUs (AMD EPYC).", "HSE06 band edges of a bulk crystal in our DFT code, 2 runs (5 to 6 atoms): 8 to 31 s each on 16 vCPUs (AMD EPYC, Intel Xeon).", "r²SCAN+rVV10 relaxation of a slab in our DFT code, 3 runs (48 to 108 atoms): 52 to 581 s each on 16 vCPUs (AMD EPYC).", "r²SCAN+rVV10 single point of a slab in our DFT code, 3 runs (48 to 108 atoms): 53 to 174 s each on 16 vCPUs (AMD EPYC)."]}